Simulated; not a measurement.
{"material": "R3m GeTe(11-20) on I4/mmm Na₂HgO₂(001)", "family": "junctions of semiconductors and insulators", "design": {"substrate": "Na2HgO2", "film": "GeTe", "fit": 1}, "method": "One abrupt interface between two stoichiometric slabs in vacuum, at 0 K, with the film strained to the substrate. Indices are on the axes of each space group's standard setting. Each crystal was relaxed beforehand in r²SCAN+rVV10 in VASP. The learned potential PET-MAD ranked its faces and endings, and with D3 chose the arrangement, and but for magnetic metals and some other magnets set the film's thinning and inner displacements and each slab's far face, which DFT holds as they are. r²SCAN+rVV10 in our DFT code (PAW, 480 eV, dipole correction) relaxed up to 6 Å on each side of the interface, and the same atoms of each slab alone, for up to three pairs of endings. The values are those of the pair with the highest work of separation less the cost of its two cuts, which is the potential's less what the bare slabs gain in DFT. Band edges are those of the unstrained bulk crystals in HSE06, plus any spin–orbit shift, lined up by the atoms' potentials in each slab's middle, and followed to the interface along any field there. The spin–orbit shifts of GeTe are HSE06's own, on that build. They're how far the whole zone's edges move, against the mean potential, when the coupling is turned on. The spin–orbit shifts of Na₂HgO₂ are from r²SCAN in VASP.", "check_against_measurements": {"summary": "The valence offsets were compared with published measurements on 103 pairs, whatever face was measured, and the conduction offsets on 40, many of them derived from measured gaps. They were 0.91 and 0.93 eV off (root mean square). Half of the valence offsets were within 0.38 eV, but 19 missed by over 1 eV, and the worst by 3.9 eV. Sorted afterwards, those with a face that is said to be made neutral by a partly filled plane, or with a warning of a field, did no better than predicting no change, and those with a gap of over 6 eV were about 1.2 eV off. The work and the dipole are unchecked. About a fifth of the library was added after this comparison: most of its magnets, ordered alloys and semimetals, every crystal of over 24 atoms, and those with Pr, Nd or a noble gas.", "properties": {"valence offset": {"bar": "missed, with a mean error in a change of 0.92 eV, against a bar of 0.35 and 1.76 for predicting no change", "least_change_taken_as_resolved": "0.95 eV"}, "conduction offset": {"bar": "missed, with a mean error in a change of 0.70 eV, against a bar of 0.35 and 1.42 for predicting no change", "least_change_taken_as_resolved": "0.95 eV"}}}, "known_limit": "Our DFT code often warns that a k-mesh, which is shifted off Γ, lacks the crystal's symmetry. For 107 bulk crystals with that warning, the HSE06 gaps were within 0.1 eV of VASP's. Its effect on the slabs is untested.", "warnings": ["Nothing tests how far the two crystals would react in time, or whether this interface could be grown. Other faces, endings or oxygen contents can give very different values."], "caution": "Some of these results are doubtful; see the notes after them.", "substrate": {"formula": "Na2HgO2", "space_group": "I4/mmm", "lattice_lengths_A": [3.349, 3.349, 13.312], "face": "(001)", "cells_in_the_ending": 1, "outer_planes_before_relaxing": "Na, O at 0.4 Å, Hg at 2.4 Å", "on_the_relaxed_bare_face": "each element's outermost atom lies at a depth of 0.0 Å for Na, 0.3 Å for O and 2.3 Å for Hg", "hse06_gap_eV": 2.78, "r2scan_rvv10_gap_without_spin_orbit_coupling_eV": 1.97, "spin_orbit_coupling_included": true, "bare_ionisation_energy_eV": 4.48, "bare_electron_affinity_eV": 1.69}, "film": {"formula": "GeTe", "space_group": "R3m", "lattice_lengths_A": [4.177, 4.177, 10.751], "face": "(11-20)", "cells_in_the_ending": 1, "outer_planes_before_relaxing": "GeTe, GeTe at 2.1 Å", "on_the_relaxed_bare_face": "each element's outermost atom lies at a depth of 0.0 Å for Te and 0.3 Å for Ge", "note": "The lattice lengths are the unstrained crystal's, and the bare levels the strained film's.", "hse06_gap_eV": 0.6, "r2scan_rvv10_gap_without_spin_orbit_coupling_eV": 0.55, "spin_orbit_coupling_included": true, "bare_ionisation_energy_eV": 4.63, "bare_electron_affinity_eV": 4.03}, "fit": "4 cells of GeTe(11-20) on 9 of Na₂HgO₂(001), with [1-102] along [2-10], in 100.9 Å² and 223 atoms; the film is strained by −0.9% and −1.8% in the plane and +0.7% along its normal", "values": {"valence_offset_eV": 0.5, "conduction_offset_eV": -1.68, "work_of_separation_J_per_m2": 0.28, "shortest_distance_across_A": 3.23, "interface_dipole_eV": 0.66, "alignment": "straddling (type I), with the lower conduction edge in GeTe and the higher valence edge in GeTe"}, "standard_errors": {}, "definitions": {"valence_offset_eV": "The film's valence edge less the substrate's.", "conduction_offset_eV": "The film's conduction edge less the substrate's.", "work_of_separation_J_per_m2": "The energy to part the interface into two relaxed slabs, with the film still strained.", "shortest_distance_across_A": "The shortest distance between an atom of the substrate and one of the film.", "interface_dipole_eV": "How far joining raises the film's levels against the substrate's, from where a common vacuum level puts them."}, "search": ["the learned potential PET-MAD, with D3's dispersion, relaxed 32 placings, and has a work of separation of 0.38 J/m² for this one", "Na₂HgO₂ ends, before relaxing and in one cell of its face, in Na, O at 0.4 Å, Hg at 2.4 Å", "GeTe ends, before relaxing and in one cell of its face, in GeTe, GeTe at 2.1 Å"], "other_endings": [], "bonding": "shortest distance across 3.23 Å (Te–Na, the film's atom first); contacts within 1.17 times their covalent radii and 0.7 Å of both atoms' shortest: Te–Na 5.0 per nm² at 3.23–3.55 Å", "structure": {"cell_A": [[3.349, 6.698, 0.0], [-13.396, 3.349, 0.0], [0.0, 0.0, 56.0]], "symbols": "Na O Hg O Na Na O Hg O Na Na O Hg O Na Na O Hg O Na Na O Hg O Na Na O Hg O Na Na O Hg O Na Na O Hg O Na Na O Hg O Na Na O Hg O Na Na O Hg O Na Na O Hg O Na Na O Hg O Na Na O Hg O Na Na O Hg O Na Na O Hg O Na Na O Hg O Na Na O Hg O Na Na O Hg O Na Na O Hg O Na Na O Hg O Na Na O Hg O Na Na O Hg O Na Na O Hg O Na Na O Hg O Na Na O Hg O Na Na O Hg O Na Ge Te Ge Te Ge Te Ge Te Ge Te Ge Te Ge Te Ge Te Ge Te Ge Te Ge Te Ge Te Ge Te Ge Te Ge Te Ge Te Ge Te Ge Te Ge Te Ge Te Ge Te Ge Te Ge Te Ge Te Ge Te Ge Te Ge Te Ge Te Ge Te Ge Te Ge Te Ge Te Ge Te Ge Te Ge Te Ge Te Ge Te Ge Te Ge Te Ge Te Ge Te Ge Te Ge Te Ge Te", "substrate_atoms": 135, "positions_from_the_learned_potential_A": [[-8.37, 5.02, 7.03], [-6.69, 6.7, 7.35], [-10.04, 3.35, 9.35], [-10.05, 3.35, 11.33], [-8.37, 5.02, 11.69], [-10.05, 3.35, 13.62], [-8.37, 5.02, 13.99], [-8.37, 5.02, 15.98], [-8.37, 5.02, 17.98], [-10.05, 3.35, 18.35], [-8.37, 5.03, 20.28], [-6.69, 6.71, 20.62], [-10.05, 3.35, 22.63], [-10.06, 3.35, 24.62], [-8.4, 5.05, 24.95], [-8.37, 8.37, 7.03], [-10.04, 3.35, 7.35], [-10.04, 6.7, 9.35], [-10.05, 6.7, 11.33], [-8.37, 8.37, 11.69], [-10.05, 6.7, 13.62], [-8.37, 8.37, 13.99], [-8.37, 8.37, 15.98], [-8.37, 8.37, 17.98], [-10.05, 6.7, 18.35], [-8.37, 8.38, 20.28], [-10.04, 3.35, 20.65], [-10.05, 6.7, 22.59], [-10.05, 6.7, 24.57], [-8.39, 8.37, 24.98], [-5.02, 5.02, 7.03], [-3.34, 6.7, 7.35], [-6.69, 3.35, 9.35], [-6.7, 3.35, 11.33], [-5.02, 5.02, 11.69], [-6.7, 3.35, 13.62], [-5.02, 5.02, 13.99], [-5.02, 5.02, 15.98], [-5.02, 5.02, 17.98], [-6.7, 3.35, 18.35], [-5.02, 5.03, 20.29], [-3.35, 6.71, 20.64], [-6.7, 3.35, 22.64], [-6.71, 3.35, 24.62], [-5.03, 5.02, 24.97], [-5.02, 8.37, 7.03], [-6.69, 3.35, 7.35], [-6.69, 6.7, 9.35], [-6.7, 6.7, 11.33], [-5.02, 8.37, 11.69], [-6.7, 6.7, 13.62], [-5.02, 8.37, 13.99], [-5.02, 8.37, 15.98], [-5.02, 8.37, 17.98], [-6.7, 6.7, 18.35], [-5.02, 8.38, 20.29], [-6.69, 3.36, 20.65], [-6.69, 6.7, 22.61], [-6.69, 6.69, 24.59], [-5.04, 8.38, 25.02], [-1.67, 5.02, 7.03], [0.01, 6.7, 7.35], [-3.34, 3.35, 9.35], [-3.35, 3.35, 11.33], [-1.67, 5.02, 11.69], [-3.35, 3.35, 13.62], [-1.67, 5.02, 13.99], [-1.67, 5.02, 15.98], [-1.67, 5.02, 17.98], [-3.35, 3.35, 18.35], [-1.68, 5.03, 20.28], [0.0, 6.7, 20.66], [-3.36, 3.35, 22.61], [-3.36, 3.35, 24.59], [-1.67, 5.0, 24.97], [-5.02, 1.67, 7.03], [-3.34, 3.35, 7.35], [-3.34, 6.7, 9.35], [-3.35, 6.7, 11.33], [-5.02, 1.67, 11.69], [-3.35, 6.7, 13.62], [-5.02, 1.67, 13.99], [-5.02, 1.67, 15.98], [-5.02, 1.67, 17.98], [-3.35, 6.7, 18.35], [-5.02, 1.68, 20.29], [-3.35, 3.35, 20.62], [-3.34, 6.7, 22.64], [-3.34, 6.69, 24.62], [-5.02, 1.67, 25.05], [-11.71, 5.02, 7.03], [-10.04, 6.7, 7.35], [-13.39, 3.35, 9.35], [3.35, 6.7, 11.33], [-11.72, 5.02, 11.69], [-13.4, 3.35, 13.62], [-11.72, 5.02, 13.99], [-11.72, 5.02, 15.98], [-11.72, 5.02, 17.98], [-13.4, 3.35, 18.35], [-11.72, 5.02, 20.28], [-10.04, 6.7, 20.61], [3.34, 6.7, 22.63], [3.34, 6.69, 24.62], [-11.74, 5.04, 24.92], [1.68, 5.02, 7.03], [-13.39, 3.35, 7.35], [0.01, 3.35, 9.35], [-0.0, 3.35, 11.33], [1.67, 5.02, 11.69], [0.0, 3.35, 13.62], [1.67, 5.02, 13.99], [1.67, 5.02, 15.98], [1.67, 5.02, 17.98], [0.0, 3.35, 18.35], [1.67, 5.03, 20.28], [-13.39, 3.35, 20.64], [-0.01, 3.35, 22.58], [-0.01, 3.35, 24.56], [1.68, 4.99, 24.98], [-1.67, 1.67, 7.03], [0.01, 3.35, 7.35], [0.01, 6.7, 9.35], [-0.0, 6.7, 11.33], [-1.67, 1.67, 11.69], [0.0, 6.7, 13.62], [-1.67, 1.67, 13.99], [-1.67, 1.67, 15.98], [-1.67, 1.67, 17.98], [0.0, 6.7, 18.35], [-1.67, 1.68, 20.28], [0.0, 3.35, 20.6], [0.0, 6.69, 22.65], [0.0, 6.69, 24.64], [-1.67, 1.68, 24.97], [0.93, 6.23, 48.68], [1.33, 3.02, 48.97], [-0.67, 2.77, 47.08], [-1.18, 5.55, 46.85], [1.09, 6.27, 44.61], [1.35, 3.06, 44.71], [-0.49, 2.86, 42.63], [-1.14, 5.58, 42.63], [1.19, 6.21, 40.53], [1.37, 3.07, 40.53], [-0.49, 2.86, 38.43], [-1.14, 5.58, 38.42], [1.19, 6.21, 36.32], [1.37, 3.07, 36.32], [-0.49, 2.86, 34.22], [-1.14, 5.58, 34.22], [1.1, 6.25, 32.23], [1.35, 3.06, 32.14], [-0.64, 2.77, 29.83], [-1.17, 5.55, 29.99], [0.92, 6.28, 28.12], [1.35, 3.01, 27.93], [-11.63, 3.72, 48.68], [-7.88, 7.21, 48.97], [-9.88, 6.96, 47.08], [3.01, 6.39, 46.85], [-11.47, 3.76, 44.61], [-7.85, 7.25, 44.71], [-9.7, 7.05, 42.63], [3.04, 6.41, 42.63], [-11.37, 3.7, 40.53], [-7.84, 7.25, 40.53], [-9.7, 7.05, 38.43], [3.04, 6.41, 38.42], [-11.37, 3.7, 36.32], [-7.84, 7.25, 36.32], [-9.7, 7.05, 34.22], [3.04, 6.41, 34.22], [-11.47, 3.75, 32.24], [-7.85, 7.25, 32.15], [-9.87, 6.95, 29.82], [3.0, 6.38, 29.98], [-11.6, 3.71, 28.15], [-7.85, 7.18, 27.94], [-3.26, 5.39, 48.68], [-2.85, 2.19, 48.97], [-4.86, 1.93, 47.08], [-5.37, 4.71, 46.85], [-3.09, 5.43, 44.61], [-2.83, 2.23, 44.71], [-4.68, 2.03, 42.63], [-5.33, 4.74, 42.63], [-3.0, 5.38, 40.53], [-2.82, 2.23, 40.53], [-4.68, 2.03, 38.43], [-5.33, 4.74, 38.42], [-3.0, 5.38, 36.32], [-2.82, 2.23, 36.32], [-4.68, 2.03, 34.22], [-5.33, 4.74, 34.22], [-3.09, 5.42, 32.24], [-2.83, 2.22, 32.14], [-4.83, 1.94, 29.89], [-5.34, 4.71, 30.02], [-3.25, 5.43, 28.15], [-2.87, 2.21, 27.95], [-7.45, 4.55, 48.68], [-3.69, 8.05, 48.97], [-5.7, 7.79, 47.08], [-9.55, 3.88, 46.85], [-7.28, 4.6, 44.61], [-3.67, 8.09, 44.71], [-5.51, 7.89, 42.63], [-9.52, 3.9, 42.63], [-7.19, 4.54, 40.53], [-3.66, 8.09, 40.53], [-5.51, 7.89, 38.43], [-9.52, 3.9, 38.42], [-7.19, 4.54, 36.32], [-3.66, 8.09, 36.32], [-5.51, 7.89, 34.22], [-9.52, 3.9, 34.22], [-7.29, 4.59, 32.25], [-3.66, 8.09, 32.15], [-5.69, 7.79, 29.87], [-9.54, 3.87, 30.01], [-7.4, 4.53, 28.18], [-3.69, 8.05, 27.97]], "relaxed_positions_A": [[-8.37, 5.02, 7.03], [-6.69, 6.7, 7.35], [-10.04, 3.35, 9.35], [-10.05, 3.35, 11.33], [-8.37, 5.02, 11.69], [-10.05, 3.35, 13.62], [-8.37, 5.02, 13.99], [-8.37, 5.02, 15.98], [-8.37, 5.02, 17.98], [-10.05, 3.35, 18.35], [-8.37, 5.02, 20.29], [-6.7, 6.7, 20.65], [-10.05, 3.35, 22.66], [-10.06, 3.35, 24.64], [-8.39, 5.04, 24.95], [-8.37, 8.37, 7.03], [-10.04, 3.35, 7.35], [-10.04, 6.7, 9.35], [-10.05, 6.7, 11.33], [-8.37, 8.37, 11.69], [-10.05, 6.7, 13.62], [-8.37, 8.37, 13.99], [-8.37, 8.37, 15.98], [-8.37, 8.37, 17.98], [-10.05, 6.7, 18.35], [-8.37, 8.37, 20.28], [-10.05, 3.35, 20.68], [-10.05, 6.7, 22.61], [-10.05, 6.7, 24.59], [-8.39, 8.37, 24.95], [-5.02, 5.02, 7.03], [-3.34, 6.7, 7.35], [-6.69, 3.35, 9.35], [-6.7, 3.35, 11.33], [-5.02, 5.02, 11.69], [-6.7, 3.35, 13.62], [-5.02, 5.02, 13.99], [-5.02, 5.02, 15.98], [-5.02, 5.02, 17.98], [-6.7, 3.35, 18.35], [-5.02, 5.02, 20.29], [-3.35, 6.7, 20.68], [-6.7, 3.35, 22.66], [-6.71, 3.35, 24.65], [-5.03, 5.02, 24.97], [-5.02, 8.37, 7.03], [-6.69, 3.35, 7.35], [-6.69, 6.7, 9.35], [-6.7, 6.7, 11.33], [-5.02, 8.37, 11.69], [-6.7, 6.7, 13.62], [-5.02, 8.37, 13.99], [-5.02, 8.37, 15.98], [-5.02, 8.37, 17.98], [-6.7, 6.7, 18.35], [-5.02, 8.37, 20.29], [-6.7, 3.35, 20.68], [-6.69, 6.7, 22.63], [-6.69, 6.69, 24.61], [-5.04, 8.38, 24.98], [-1.67, 5.02, 7.03], [0.01, 6.7, 7.35], [-3.34, 3.35, 9.35], [-3.35, 3.35, 11.33], [-1.67, 5.02, 11.69], [-3.35, 3.35, 13.62], [-1.67, 5.02, 13.99], [-1.67, 5.02, 15.98], [-1.67, 5.02, 17.98], [-3.35, 3.35, 18.35], [-1.68, 5.03, 20.29], [-0.0, 6.7, 20.7], [-3.36, 3.35, 22.62], [-3.36, 3.35, 24.6], [-1.67, 5.0, 24.97], [-5.02, 1.67, 7.03], [-3.34, 3.35, 7.35], [-3.34, 6.7, 9.35], [-3.35, 6.7, 11.33], [-5.02, 1.67, 11.69], [-3.35, 6.7, 13.62], [-5.02, 1.67, 13.99], [-5.02, 1.67, 15.98], [-5.02, 1.67, 17.98], [-3.35, 6.7, 18.35], [-5.02, 1.67, 20.3], [-3.35, 3.35, 20.65], [-3.34, 6.69, 22.67], [-3.34, 6.69, 24.65], [-5.02, 1.68, 25.02], [-11.71, 5.02, 7.03], [-10.04, 6.7, 7.35], [-13.39, 3.35, 9.35], [3.35, 6.7, 11.33], [-11.72, 5.02, 11.69], [-13.4, 3.35, 13.62], [-11.72, 5.02, 13.99], [-11.72, 5.02, 15.98], [-11.72, 5.02, 17.98], [-13.4, 3.35, 18.35], [-11.72, 5.02, 20.28], [-10.05, 6.7, 20.63], [3.34, 6.69, 22.65], [3.34, 6.7, 24.64], [-11.73, 5.03, 24.9], [1.68, 5.02, 7.03], [-13.39, 3.35, 7.35], [0.01, 3.35, 9.35], [-0.0, 3.35, 11.33], [1.67, 5.02, 11.69], [0.0, 3.35, 13.62], [1.67, 5.02, 13.99], [1.67, 5.02, 15.98], [1.67, 5.02, 17.98], [0.0, 3.35, 18.35], [1.67, 5.03, 20.28], [-13.4, 3.35, 20.67], [-0.01, 3.36, 22.6], [-0.01, 3.35, 24.58], [1.68, 5.0, 24.97], [-1.67, 1.67, 7.03], [0.01, 3.35, 7.35], [0.01, 6.7, 9.35], [-0.0, 6.7, 11.33], [-1.67, 1.67, 11.69], [0.0, 6.7, 13.62], [-1.67, 1.67, 13.99], [-1.67, 1.67, 15.98], [-1.67, 1.67, 17.98], [0.0, 6.7, 18.35], [-1.68, 1.67, 20.29], [-0.0, 3.35, 20.63], [0.0, 6.69, 22.69], [0.0, 6.69, 24.68], [-1.66, 1.68, 24.94], [0.96, 6.22, 48.63], [1.37, 3.02, 48.92], [-0.64, 2.76, 47.03], [-1.14, 5.54, 46.8], [1.13, 6.26, 44.56], [1.39, 3.06, 44.66], [-0.45, 2.86, 42.58], [-1.11, 5.57, 42.58], [1.22, 6.21, 40.48], [1.4, 3.06, 40.48], [-0.45, 2.86, 38.38], [-1.11, 5.57, 38.37], [1.22, 6.21, 36.27], [1.4, 3.06, 36.27], [-0.45, 2.86, 34.17], [-1.11, 5.57, 34.17], [1.13, 6.27, 32.19], [1.37, 3.06, 32.08], [-0.66, 2.75, 29.77], [-1.18, 5.55, 29.91], [0.9, 6.28, 28.04], [1.34, 3.01, 27.89], [-11.6, 3.71, 48.63], [-7.84, 7.2, 48.92], [-9.85, 6.95, 47.03], [3.04, 6.38, 46.8], [-11.43, 3.75, 44.56], [-7.82, 7.24, 44.66], [-9.66, 7.04, 42.58], [3.08, 6.41, 42.58], [-11.34, 3.69, 40.48], [-7.81, 7.24, 40.48], [-9.66, 7.04, 38.38], [3.08, 6.41, 38.37], [-11.34, 3.69, 36.27], [-7.81, 7.24, 36.27], [-9.66, 7.04, 34.17], [3.08, 6.41, 34.17], [-11.44, 3.76, 32.2], [-7.84, 7.25, 32.09], [-9.88, 6.94, 29.76], [2.99, 6.38, 29.9], [-11.63, 3.71, 28.09], [-7.87, 7.17, 27.91], [-3.22, 5.38, 48.63], [-2.82, 2.18, 48.92], [-4.82, 1.93, 47.03], [-5.33, 4.71, 46.8], [-3.06, 5.43, 44.56], [-2.8, 2.22, 44.66], [-4.64, 2.02, 42.58], [-5.3, 4.73, 42.58], [-2.97, 5.37, 40.48], [-2.78, 2.22, 40.48], [-4.64, 2.02, 38.38], [-5.3, 4.73, 38.37], [-2.97, 5.37, 36.27], [-2.78, 2.22, 36.27], [-4.64, 2.02, 34.17], [-5.3, 4.73, 34.17], [-3.06, 5.44, 32.19], [-2.81, 2.22, 32.09], [-4.84, 1.93, 29.83], [-5.35, 4.72, 29.95], [-3.27, 5.43, 28.09], [-2.88, 2.21, 27.91], [-7.41, 4.55, 48.63], [-3.66, 8.04, 48.92], [-5.66, 7.79, 47.03], [-9.52, 3.87, 46.8], [-7.24, 4.59, 44.56], [-3.63, 8.08, 44.66], [-5.48, 7.88, 42.58], [-9.48, 3.9, 42.58], [-7.15, 4.53, 40.48], [-3.62, 8.08, 40.48], [-5.48, 7.88, 38.38], [-9.48, 3.9, 38.37], [-7.15, 4.53, 36.27], [-3.62, 8.08, 36.27], [-5.48, 7.88, 34.17], [-9.48, 3.9, 34.17], [-7.25, 4.61, 32.2], [-3.65, 8.08, 32.09], [-5.69, 7.79, 29.81], [-9.55, 3.87, 29.94], [-7.43, 4.53, 28.13], [-3.7, 8.06, 27.92]], "largest_force_eV_per_A": 0.018}, "notes_on_the_results": {"warnings": ["The comparison with measurements had no search of the whole zone, and took every spin–orbit shift from r²SCAN, so it doesn't test how the edges of GeTe are found here."]}, "run_times": ["structure search with the learned potential PET-MAD and D3 (223 atoms): 298 s on 16 vCPUs (AMD EPYC).", "r²SCAN+rVV10 potentials and edges of a bulk crystal in our DFT code, 2 runs (2 to 5 atoms): 4 to 11 s each on 16 vCPUs (AMD EPYC).", "HSE06 band edges of a bulk crystal in our DFT code, 2 runs (2 to 5 atoms): 7 to 11 s each on 16 vCPUs (AMD EPYC).", "r²SCAN+rVV10 relaxation of a slab in our DFT code, 3 runs (88 to 223 atoms): 138 to 2,555 s each on 16 vCPUs (Intel Xeon).", "r²SCAN+rVV10 single point of a slab in our DFT code, 3 runs (88 to 223 atoms): 121 to 723 s each on 16 vCPUs (Intel Xeon).", "HSE06 band edges of Na₂HgO₂, at listed points and over the zone, in our DFT code (5 atoms): 14 s on 16 vCPUs (Intel Xeon).", "HSE06 band edges of GeTe, at listed points and over the zone, in our DFT code (2 atoms): 11 s on 16 vCPUs (AMD EPYC).", "HSE06 band edges of GeTe over the zone, without and with spin–orbit coupling, each started from r²SCAN, in our DFT code (2 atoms): 110 s on 16 vCPUs (Intel Xeon)."]}